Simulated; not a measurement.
{"material": "Fm-3m Cs₂TeCl₆(110) on P31c Ge₃N₄(10-10)", "family": "junctions of semiconductors and insulators", "design": {"substrate": "Ge3N4", "film": "Cs2TeCl6", "fit": 1}, "method": "One abrupt interface between two stoichiometric slabs in vacuum, at 0 K, with the film strained to the substrate. Indices are on the axes of each space group's standard setting. Each crystal was relaxed beforehand in r²SCAN+rVV10 in VASP. The learned potential PET-MAD ranked its faces and endings, and with D3 chose the arrangement, and but for magnetic metals and some other magnets set the film's thinning and inner displacements and each slab's far face, which DFT holds as they are. r²SCAN+rVV10 in our DFT code (PAW, 480 eV, dipole correction) relaxed up to 6 Å on each side of the interface, and the same atoms of each slab alone, for up to three pairs of endings. The values are those of the pair with the highest work of separation less the cost of its two cuts, which is the potential's less what the bare slabs gain in DFT. Band edges are those of the unstrained bulk crystals in HSE06, plus any spin–orbit shift from r²SCAN in VASP, lined up by the atoms' potentials in each slab's middle, and followed to the interface along any field there.", "check_against_measurements": {"summary": "The valence offsets were compared with published measurements on 103 pairs, whatever face was measured, and the conduction offsets on 40, many of them derived from measured gaps. They were 0.91 and 0.93 eV off (root mean square). Half of the valence offsets were within 0.38 eV, but 19 missed by over 1 eV, and the worst by 3.9 eV. Sorted afterwards, those with a face that is said to be made neutral by a partly filled plane, or with a warning of a field, did no better than predicting no change, and those with a gap of over 6 eV were about 1.2 eV off. The work and the dipole are unchecked. About a fifth of the library was added after this comparison: most of its magnets, ordered alloys and semimetals, every crystal of over 24 atoms, and those with Pr, Nd or a noble gas.", "properties": {"valence offset": {"bar": "missed, with a mean error in a change of 0.92 eV, against a bar of 0.35 and 1.76 for predicting no change", "least_change_taken_as_resolved": "0.95 eV"}, "conduction offset": {"bar": "missed, with a mean error in a change of 0.70 eV, against a bar of 0.35 and 1.42 for predicting no change", "least_change_taken_as_resolved": "0.95 eV"}}}, "known_limit": "Our DFT code often warns that a k-mesh, which is shifted off Γ, lacks the crystal's symmetry. For 107 bulk crystals with that warning, the HSE06 gaps were within 0.1 eV of VASP's. Its effect on the slabs is untested.", "warnings": ["Only those faces of Ge₃N₄ that have small cells were tried, so it may have one of lower energy.", "Nothing tests how far the two crystals would react in time, or whether this interface could be grown. Other faces, endings or oxygen contents can give very different values."], "caution": "Some of these results are doubtful; see the notes after them.", "substrate": {"formula": "Ge3N4", "space_group": "P31c", "lattice_lengths_A": [8.207, 8.207, 5.936], "face": "(10-10)", "cells_in_the_ending": 1, "outer_planes_before_relaxing": "Ge, GeN at 0.7 Å, N₄ at 1.3 Å, Ge at 1.8 Å (the cut goes through a plane of Ge₂, and leaves it partly filled, with Ge)", "on_the_relaxed_bare_face": "each element's outermost atom lies at a depth of 0.0 Å for Ge and 0.1 Å for N", "hse06_gap_eV": 3.82, "r2scan_rvv10_gap_without_spin_orbit_coupling_eV": 2.77, "spin_orbit_coupling_included": true, "bare_ionisation_energy_eV": 6.61, "bare_electron_affinity_eV": 2.78}, "film": {"formula": "Cs2TeCl6", "space_group": "Fm-3m", "lattice_lengths_A": [10.383, 10.383, 10.383], "face": "(110)", "cells_in_the_ending": 1, "outer_planes_before_relaxing": "Cl₂, Cs₂TeCl₂ at 1.8 Å (the cut goes through a plane of Cl₄, and leaves it partly filled, with Cl₂)", "on_the_relaxed_bare_face": "each element's outermost atom lies at a depth of 0.0 Å for Cl, 1.7 Å for Te and 1.9 Å for Cs", "note": "The lattice lengths are the unstrained crystal's, and the bare levels the strained film's.", "hse06_gap_eV": 3.19, "r2scan_rvv10_gap_without_spin_orbit_coupling_eV": 2.78, "spin_orbit_coupling_included": true, "bare_ionisation_energy_eV": 6.94, "bare_electron_affinity_eV": 3.75}, "fit": "2 cells of Cs₂TeCl₆(110) on 3 of Ge₃N₄(10-10), with [001] along [1-213], in 146.1 Å² and 342 atoms; the film is strained by −1.0% and −3.2% in the plane and +1.8% along its normal", "values": {"valence_offset_eV": -0.77, "conduction_offset_eV": -1.41, "work_of_separation_J_per_m2": 0.69, "shortest_distance_across_A": 2.18, "interface_dipole_eV": -0.43, "alignment": "staggered (type II), with the lower conduction edge in Cs₂TeCl₆ and the higher valence edge in Ge₃N₄"}, "standard_errors": {}, "definitions": {"valence_offset_eV": "The film's valence edge less the substrate's.", "conduction_offset_eV": "The film's conduction edge less the substrate's.", "work_of_separation_J_per_m2": "The energy to part the interface into two relaxed slabs, with the film still strained.", "shortest_distance_across_A": "The shortest distance between an atom of the substrate and one of the film.", "interface_dipole_eV": "How far joining raises the film's levels against the substrate's, from where a common vacuum level puts them."}, "search": ["the learned potential PET-MAD, with D3's dispersion, relaxed 32 placings, and has a work of separation of 0.54 J/m² for this one", "Ge₃N₄ ends, before relaxing and in one cell of its face, in Ge, GeN at 0.7 Å, N₄ at 1.3 Å, Ge at 1.8 Å (the cut goes through a plane of Ge₂, and leaves it partly filled, with Ge)", "Cs₂TeCl₆ ends, before relaxing and in one cell of its face, in Cl₂, Cs₂TeCl₂ at 1.8 Å (the cut goes through a plane of Cl₄, and leaves it partly filled, with Cl₂)"], "other_endings": [], "bonding": "shortest distance across 2.18 Å (Cl–Ge, the film's atom first); contacts within 1.17 times their covalent radii and 0.7 Å of both atoms' shortest: Cl–Ge 2.1 per nm² at 2.18–2.21 Å, Cs–N 8.9 per nm² at 3.04–3.63 Å, Cs–Ge 2.1 per nm² at 3.68–3.83 Å", "structure": {"cell_A": [[5.936, 8.207, 0.0], [-11.871, 8.207, 0.0], [0.0, 0.0, 56.0]], "symbols": "Ge Ge N N N N N Ge Ge Ge Ge N N N N N N Ge Ge Ge Ge N N N N N Ge Ge Ge Ge N N N N N Ge Ge Ge Ge N N N N N N Ge Ge Ge Ge N N N N N Ge Ge Ge Ge N N N N N Ge Ge Ge Ge N N N N N N Ge Ge Ge Ge N N N N N Ge Ge Ge Ge N N N N N Ge Ge Ge Ge N N N N N N Ge Ge Ge Ge N N N N N Ge Ge Ge Ge N N N N N Ge Ge Ge Ge N N N N N N Ge Ge Ge Ge N N N N N Ge Ge Ge Ge N N N N N Ge Ge Ge Ge N N N N N N Ge Ge Ge Ge N N N N N Ge Ge Ge Ge N N N N N Ge Ge Ge Ge N N N N N N Ge Ge Ge Ge N N N N N Ge Ge Ge Ge N N N N N Ge Ge Ge Ge N N N N N N Ge Ge Ge Ge N N N N N Ge Ge Ge Ge N N N N N Ge Ge Ge Ge N N N N N N Ge Ge Ge Ge N N N N N Ge Ge Cl Cl Cs Cs Te Cl Cl Cl Cl Cl Cl Cs Cs Te Cl Cl Cl Cl Cl Cl Cs Cs Te Cl Cl Cl Cl Cl Cl Cs Cs Te Cl Cl Cl Cl Cl Cl Cs Cs Te Cl Cl Cl Cl Cl Cl Cs Cs Te Cl Cl Cl Cl Cl Cl Cs Cs Te Cl Cl Cl Cl Cl Cl Cs Cs Te Cl Cl Cl Cl Cl Cl Cs Cs Te Cl Cl Cl Cl Cl Cl Cs Cs Te Cl Cl Cl Cl", "substrate_atoms": 252, "positions_from_the_learned_potential_A": [[-0.08, 9.01, 7.59], [-3.19, 10.67, 8.28], [-4.22, 9.27, 7.73], [-1.42, 9.94, 8.22], [-3.68, 12.29, 7.94], [-5.83, 15.49, 8.17], [-8.73, 6.63, 8.56], [-10.06, 7.74, 8.83], [-7.12, 6.83, 9.39], [-1.25, 9.91, 10.13], [-3.12, 13.16, 9.41], [-7.27, 5.16, 10.12], [-2.87, 10.74, 10.23], [-10.17, 8.21, 10.61], [-7.15, 8.18, 10.64], [-5.73, 10.81, 10.64], [-4.37, 13.49, 10.78], [-5.96, 4.37, 11.12], [-4.21, 9.93, 11.19], [-4.18, 15.02, 11.77], [-7.14, 7.85, 12.41], [-5.68, 15.09, 12.83], [-8.64, 6.92, 12.85], [-0.37, 12.31, 12.94], [-4.32, 9.98, 13.02], [-1.35, 9.43, 13.33], [-0.0, 10.64, 13.62], [-5.94, 5.53, 14.05], [-2.97, 9.63, 14.21], [-8.9, 6.54, 14.63], [-4.32, 13.54, 14.92], [-7.29, 5.88, 15.24], [-9.28, 8.21, 15.31], [-5.68, 11.02, 15.41], [-2.71, 10.99, 15.43], [-4.17, 11.97, 15.88], [-1.21, 10.92, 16.49], [-7.14, 5.83, 17.07], [-2.97, 8.45, 17.1], [-1.35, 9.31, 17.36], [-8.64, 6.72, 17.67], [-4.17, 12.31, 17.68], [-1.2, 12.31, 17.68], [-5.68, 14.92, 17.7], [-4.32, 9.31, 18.0], [-0.0, 8.45, 18.27], [-4.17, 14.04, 18.29], [-4.17, 10.92, 18.87], [-1.21, 11.97, 19.48], [-5.68, 10.99, 19.94], [-2.71, 11.02, 19.95], [-0.37, 8.21, 20.05], [-4.32, 14.09, 20.12], [-7.29, 5.33, 20.44], [-5.94, 6.54, 20.73], [-0.0, 9.63, 21.16], [-2.97, 13.73, 21.32], [-2.97, 10.64, 21.74], [-4.32, 9.43, 22.03], [-1.35, 9.98, 22.35], [-3.34, 12.31, 22.42], [-5.68, 15.12, 22.52], [-8.64, 6.89, 22.53], [-10.11, 7.85, 22.96], [-7.16, 6.8, 23.59], [-1.23, 9.95, 24.18], [-3.0, 12.57, 24.24], [-7.34, 5.26, 24.55], [-2.77, 10.81, 24.7], [-4.19, 8.18, 24.74], [-1.28, 8.21, 24.73], [-5.85, 10.73, 25.15], [-4.31, 13.36, 25.24], [-6.09, 4.92, 25.94], [-4.2, 9.9, 25.3], [-4.17, 15.03, 25.96], [-7.14, 7.71, 26.52], [-5.79, 14.8, 26.79], [-8.81, 7.19, 27.19], [-0.77, 12.24, 27.38], [-4.38, 9.93, 27.16], [-1.26, 9.24, 27.63], [-0.2, 10.62, 27.08], [-3.07, 8.99, 27.96], [-6.01, 9.01, 7.59], [-9.12, 10.67, 8.28], [-10.16, 9.27, 7.73], [-7.36, 9.94, 8.22], [2.25, 4.08, 7.94], [0.11, 7.28, 8.17], [3.15, 6.63, 8.56], [1.81, 7.74, 8.83], [4.75, 6.83, 9.39], [-7.19, 9.91, 10.13], [2.81, 4.95, 9.41], [-7.27, 13.37, 10.12], [-8.8, 10.74, 10.23], [1.7, 8.21, 10.61], [4.73, 8.18, 10.64], [0.21, 2.6, 10.64], [1.56, 5.28, 10.78], [-5.96, 12.58, 11.12], [-10.14, 9.93, 11.19], [1.75, 6.82, 11.77], [4.73, 7.85, 12.41], [0.26, 6.89, 12.83], [3.23, 6.92, 12.85], [-6.31, 12.31, 12.94], [-10.26, 9.98, 13.02], [-7.29, 9.43, 13.33], [-5.94, 10.64, 13.62], [-5.94, 13.73, 14.05], [-8.9, 9.63, 14.21], [2.97, 6.54, 14.63], [1.62, 5.33, 14.92], [-7.29, 14.09, 15.24], [2.6, 8.21, 15.31], [0.26, 2.81, 15.41], [-8.64, 10.99, 15.43], [1.76, 3.77, 15.88], [-7.14, 10.92, 16.49], [-7.14, 14.04, 17.07], [-8.9, 8.45, 17.1], [-7.29, 9.31, 17.36], [3.23, 6.72, 17.67], [1.77, 4.1, 17.68], [-7.14, 12.31, 17.68], [0.26, 6.72, 17.7], [-10.26, 9.31, 18.0], [-5.94, 8.45, 18.27], [1.76, 5.83, 18.29], [1.76, 2.71, 18.87], [-7.14, 11.97, 19.48], [0.26, 2.78, 19.94], [-8.64, 11.02, 19.95], [-6.31, 8.21, 20.05], [1.62, 5.88, 20.12], [-7.29, 13.54, 20.44], [-5.94, 14.75, 20.73], [-5.94, 9.63, 21.16], [2.97, 5.53, 21.32], [-8.9, 10.64, 21.74], [-10.26, 9.43, 22.03], [-7.29, 9.98, 22.35], [2.6, 4.1, 22.42], [0.26, 6.92, 22.52], [3.23, 6.89, 22.53], [1.76, 7.86, 22.97], [4.71, 6.81, 23.59], [-7.17, 9.93, 24.18], [2.93, 4.37, 24.25], [-7.33, 13.46, 24.55], [-8.69, 10.81, 24.71], [-10.12, 8.19, 24.72], [-7.21, 8.2, 24.75], [0.11, 2.55, 25.13], [1.64, 5.19, 25.26], [-6.09, 13.09, 25.93], [-10.14, 9.91, 25.27], [1.79, 6.86, 26.01], [4.75, 7.74, 26.54], [0.16, 6.66, 26.82], [3.07, 7.3, 27.25], [-6.57, 12.24, 27.43], [-10.27, 9.93, 27.12], [-7.24, 9.2, 27.65], [-6.17, 10.57, 27.08], [-9.04, 8.91, 27.89], [-0.08, 0.8, 7.59], [-3.19, 2.47, 8.28], [1.71, 9.27, 7.73], [-1.42, 1.73, 8.22], [-3.68, 4.08, 7.94], [-5.83, 7.28, 8.17], [-2.79, 6.63, 8.56], [-4.12, 7.74, 8.83], [-1.19, 6.83, 9.39], [-1.25, 1.7, 10.13], [-3.12, 4.95, 9.41], [-1.34, 5.16, 10.12], [-2.87, 2.53, 10.23], [-4.24, 8.21, 10.61], [-1.21, 8.18, 10.64], [0.21, 10.81, 10.64], [-4.37, 5.28, 10.78], [-0.03, 4.37, 11.12], [1.73, 9.93, 11.19], [-4.18, 6.82, 11.77], [-1.2, 7.85, 12.41], [-5.68, 6.89, 12.83], [-2.71, 6.92, 12.85], [-0.37, 4.1, 12.94], [1.62, 9.98, 13.02], [-1.35, 1.23, 13.33], [-0.0, 2.44, 13.62], [-0.0, 5.53, 14.05], [2.97, 9.63, 14.21], [-2.97, 6.54, 14.63], [-4.32, 5.33, 14.92], [-1.35, 5.88, 15.24], [-3.34, 8.21, 15.31], [0.26, 11.02, 15.41], [-2.71, 2.78, 15.43], [-4.17, 3.77, 15.88], [-1.21, 2.71, 16.49], [-1.21, 5.83, 17.07], [2.97, 8.45, 17.1], [-1.35, 1.1, 17.36], [-2.71, 6.72, 17.67], [-4.17, 4.1, 17.68], [-1.2, 4.1, 17.68], [-5.68, 6.72, 17.7], [1.62, 9.31, 18.0], [-0.0, 0.25, 18.27], [-4.17, 5.83, 18.29], [1.76, 10.92, 18.87], [-1.21, 3.77, 19.48], [0.26, 10.99, 19.94], [-2.71, 2.81, 19.95], [5.56, 8.21, 20.05], [-4.32, 5.88, 20.12], [-1.35, 5.33, 20.44], [-0.0, 6.54, 20.73], [-0.0, 1.42, 21.16], [-2.97, 5.53, 21.32], [-2.97, 2.44, 21.74], [1.62, 9.43, 22.03], [-1.35, 1.78, 22.35], [-3.34, 4.1, 22.42], [-5.68, 6.92, 22.52], [-2.71, 6.89, 22.53], [-4.17, 7.86, 22.97], [-1.22, 6.81, 23.6], [-1.23, 1.74, 24.19], [-2.99, 4.37, 24.26], [-1.4, 5.28, 24.61], [-2.76, 2.61, 24.72], [1.77, 8.18, 24.73], [4.67, 8.21, 24.75], [0.12, 10.72, 25.14], [-4.31, 5.17, 25.25], [-0.13, 4.95, 25.99], [1.75, 9.9, 25.3], [-4.16, 6.83, 26.02], [-1.21, 7.76, 26.5], [-5.8, 6.6, 26.8], [-2.87, 7.27, 27.24], [-0.58, 4.07, 27.5], [1.58, 9.93, 27.17], [-1.22, 1.05, 27.6], [-0.15, 2.43, 27.09], [2.92, 9.03, 27.94], [-10.56, 7.86, 48.41], [-7.63, 5.86, 48.41], [-7.68, 8.88, 46.51], [-4.57, 13.07, 46.51], [-6.13, 4.82, 46.7], [-1.67, 10.94, 46.64], [-4.65, 6.91, 46.64], [-7.58, 5.83, 44.8], [-10.61, 7.91, 44.8], [-4.67, 9.95, 44.71], [-7.58, 11.99, 44.71], [-1.67, 11.0, 42.86], [-4.65, 6.85, 42.86], [-6.13, 10.97, 42.86], [-7.61, 8.91, 42.86], [-4.64, 13.03, 42.87], [-7.61, 12.0, 41.05], [-4.64, 9.95, 41.05], [-10.58, 7.9, 40.94], [-7.61, 5.84, 40.94], [-7.6, 8.94, 39.13], [-4.65, 13.0, 39.13], [-6.13, 4.82, 39.13], [-1.68, 10.96, 39.13], [-4.64, 6.88, 39.13], [-7.61, 5.84, 37.32], [-10.57, 7.9, 37.32], [-4.64, 9.95, 37.2], [-7.61, 11.99, 37.2], [-1.68, 11.01, 35.56], [-4.63, 6.82, 35.52], [-6.08, 11.04, 35.4], [-7.56, 8.9, 35.37], [-4.69, 13.13, 35.46], [-7.66, 11.97, 33.59], [-4.45, 10.12, 33.58], [-10.54, 8.06, 33.34], [-7.6, 5.84, 33.57], [-7.12, 9.04, 31.87], [-4.74, 13.22, 29.5], [-6.32, 4.61, 31.74], [-3.31, 9.13, 30.14], [-4.79, 6.46, 31.89], [-7.42, 5.99, 30.04], [-9.78, 8.52, 29.96], [-4.62, 3.76, 48.41], [-1.7, 1.76, 48.41], [-1.75, 4.77, 46.51], [1.37, 8.97, 46.51], [-0.19, 0.71, 46.7], [4.26, 6.83, 46.64], [1.28, 2.8, 46.64], [-1.65, 1.73, 44.8], [-4.67, 3.81, 44.8], [1.27, 5.85, 44.71], [-1.65, 7.89, 44.71], [4.27, 6.89, 42.86], [1.28, 2.75, 42.86], [-0.19, 6.87, 42.86], [-1.68, 4.81, 42.86], [1.29, 8.93, 42.87], [-1.67, 7.89, 41.05], [1.3, 5.85, 41.05], [-4.64, 3.8, 40.94], [-1.68, 1.73, 40.94], [-1.67, 4.84, 39.13], [1.28, 8.9, 39.13], [-0.19, 0.71, 39.13], [4.26, 6.86, 39.13], [1.29, 2.78, 39.13], [-1.67, 1.74, 37.32], [-4.64, 3.8, 37.32], [1.29, 5.85, 37.2], [-1.68, 7.89, 37.2], [4.23, 6.81, 35.55], [1.31, 2.76, 35.55], [-0.17, 6.88, 35.36], [-1.65, 4.74, 35.3], [1.29, 8.91, 35.43], [-1.64, 7.85, 33.44], [1.3, 5.91, 33.5], [-4.86, 3.61, 33.57], [-1.78, 1.36, 33.48], [-2.0, 4.48, 31.83], [-0.05, 7.4, 29.98], [-0.27, 0.61, 31.77], [-7.14, 14.74, 31.84], [0.91, 2.85, 32.0], [2.86, 9.07, 30.15], [-4.8, 3.67, 30.07]], "relaxed_positions_A": [[-0.08, 9.01, 7.59], [-3.19, 10.67, 8.28], [-4.22, 9.27, 7.73], [-1.42, 9.94, 8.22], [-3.68, 12.29, 7.94], [-5.83, 15.49, 8.17], [-8.73, 6.63, 8.56], [-10.06, 7.74, 8.83], [-7.12, 6.83, 9.39], [-1.25, 9.91, 10.13], [-3.12, 13.16, 9.41], [-7.27, 5.16, 10.12], [-2.87, 10.74, 10.23], [-10.17, 8.21, 10.61], [-7.15, 8.18, 10.64], [-5.73, 10.81, 10.64], [-4.37, 13.49, 10.78], [-5.96, 4.37, 11.12], [-4.21, 9.93, 11.19], [-4.18, 15.02, 11.77], [-7.14, 7.85, 12.41], [-5.68, 15.09, 12.83], [-8.64, 6.92, 12.85], [-0.37, 12.31, 12.94], [-4.32, 9.98, 13.02], [-1.35, 9.43, 13.33], [-0.0, 10.64, 13.62], [-5.94, 5.53, 14.05], [-2.97, 9.63, 14.21], [-8.9, 6.54, 14.63], [-4.32, 13.54, 14.92], [-7.29, 5.88, 15.24], [-9.28, 8.21, 15.31], [-5.68, 11.02, 15.41], [-2.71, 10.99, 15.43], [-4.17, 11.97, 15.88], [-1.21, 10.92, 16.49], [-7.14, 5.83, 17.07], [-2.97, 8.45, 17.1], [-1.35, 9.31, 17.36], [-8.64, 6.72, 17.67], [-4.17, 12.31, 17.68], [-1.2, 12.31, 17.68], [-5.68, 14.92, 17.7], [-4.32, 9.31, 18.0], [-0.0, 8.45, 18.27], [-4.17, 14.04, 18.29], [-4.17, 10.92, 18.87], [-1.21, 11.97, 19.48], [-5.68, 10.99, 19.94], [-2.71, 11.02, 19.95], [-0.37, 8.21, 20.05], [-4.32, 14.09, 20.12], [-7.29, 5.33, 20.44], [-5.94, 6.54, 20.73], [-0.0, 9.63, 21.16], [-2.97, 13.73, 21.32], [-2.97, 10.64, 21.74], [-4.32, 9.43, 22.03], [-1.35, 9.98, 22.35], [-3.34, 12.31, 22.42], [-5.68, 15.12, 22.52], [-8.64, 6.89, 22.53], [-10.11, 7.86, 22.95], [-7.15, 6.81, 23.6], [-1.24, 9.94, 24.18], [-3.0, 12.56, 24.24], [-7.36, 5.27, 24.59], [-2.77, 10.8, 24.71], [-4.17, 8.17, 24.75], [-1.26, 8.2, 24.75], [-5.85, 10.72, 25.15], [-4.31, 13.34, 25.26], [-6.1, 4.89, 25.94], [-4.21, 9.89, 25.3], [-4.2, 15.04, 25.92], [-7.13, 7.71, 26.52], [-5.79, 14.8, 26.8], [-8.82, 7.2, 27.15], [-0.78, 12.23, 27.4], [-4.38, 9.93, 27.16], [-1.3, 9.23, 27.62], [-0.22, 10.6, 27.1], [-3.1, 8.96, 27.97], [-6.01, 9.01, 7.59], [-9.12, 10.67, 8.28], [-10.16, 9.27, 7.73], [-7.36, 9.94, 8.22], [2.25, 4.08, 7.94], [0.11, 7.28, 8.17], [3.15, 6.63, 8.56], [1.81, 7.74, 8.83], [4.75, 6.83, 9.39], [-7.19, 9.91, 10.13], [2.81, 4.95, 9.41], [-7.27, 13.37, 10.12], [-8.8, 10.74, 10.23], [1.7, 8.21, 10.61], [4.73, 8.18, 10.64], [0.21, 2.6, 10.64], [1.56, 5.28, 10.78], [-5.96, 12.58, 11.12], [-10.14, 9.93, 11.19], [1.75, 6.82, 11.77], [4.73, 7.85, 12.41], [0.26, 6.89, 12.83], [3.23, 6.92, 12.85], [-6.31, 12.31, 12.94], [-10.26, 9.98, 13.02], [-7.29, 9.43, 13.33], [-5.94, 10.64, 13.62], [-5.94, 13.73, 14.05], [-8.9, 9.63, 14.21], [2.97, 6.54, 14.63], [1.62, 5.33, 14.92], [-7.29, 14.09, 15.24], [2.6, 8.21, 15.31], [0.26, 2.81, 15.41], [-8.64, 10.99, 15.43], [1.76, 3.77, 15.88], [-7.14, 10.92, 16.49], [-7.14, 14.04, 17.07], [-8.9, 8.45, 17.1], [-7.29, 9.31, 17.36], [3.23, 6.72, 17.67], [1.77, 4.1, 17.68], [-7.14, 12.31, 17.68], [0.26, 6.72, 17.7], [-10.26, 9.31, 18.0], [-5.94, 8.45, 18.27], [1.76, 5.83, 18.29], [1.76, 2.71, 18.87], [-7.14, 11.97, 19.48], [0.26, 2.78, 19.94], [-8.64, 11.02, 19.95], [-6.31, 8.21, 20.05], [1.62, 5.88, 20.12], [-7.29, 13.54, 20.44], [-5.94, 14.75, 20.73], [-5.94, 9.63, 21.16], [2.97, 5.53, 21.32], [-8.9, 10.64, 21.74], [-10.26, 9.43, 22.03], [-7.29, 9.98, 22.35], [2.6, 4.1, 22.42], [0.26, 6.92, 22.52], [3.23, 6.89, 22.53], [1.76, 7.86, 22.96], [4.72, 6.82, 23.6], [-7.18, 9.93, 24.18], [2.93, 4.37, 24.24], [-7.36, 13.48, 24.6], [-8.7, 10.82, 24.72], [-10.13, 8.2, 24.71], [-7.21, 8.21, 24.76], [0.08, 2.54, 25.17], [1.65, 5.16, 25.29], [-6.1, 13.09, 25.93], [-10.15, 9.92, 25.29], [1.75, 6.86, 25.97], [4.73, 7.73, 26.55], [0.14, 6.61, 26.82], [3.05, 7.25, 27.21], [-6.56, 12.23, 27.46], [-10.29, 9.93, 27.16], [-7.26, 9.21, 27.66], [-6.18, 10.56, 27.08], [-9.07, 8.87, 27.9], [-0.08, 0.8, 7.59], [-3.19, 2.47, 8.28], [1.71, 9.27, 7.73], [-1.42, 1.73, 8.22], [-3.68, 4.08, 7.94], [-5.83, 7.28, 8.17], [-2.79, 6.63, 8.56], [-4.12, 7.74, 8.83], [-1.19, 6.83, 9.39], [-1.25, 1.7, 10.13], [-3.12, 4.95, 9.41], [-1.34, 5.16, 10.12], [-2.87, 2.53, 10.23], [-4.24, 8.21, 10.61], [-1.21, 8.18, 10.64], [0.21, 10.81, 10.64], [-4.37, 5.28, 10.78], [-0.03, 4.37, 11.12], [1.73, 9.93, 11.19], [-4.18, 6.82, 11.77], [-1.2, 7.85, 12.41], [-5.68, 6.89, 12.83], [-2.71, 6.92, 12.85], [-0.37, 4.1, 12.94], [1.62, 9.98, 13.02], [-1.35, 1.23, 13.33], [-0.0, 2.44, 13.62], [-0.0, 5.53, 14.05], [2.97, 9.63, 14.21], [-2.97, 6.54, 14.63], [-4.32, 5.33, 14.92], [-1.35, 5.88, 15.24], [-3.34, 8.21, 15.31], [0.26, 11.02, 15.41], [-2.71, 2.78, 15.43], [-4.17, 3.77, 15.88], [-1.21, 2.71, 16.49], [-1.21, 5.83, 17.07], [2.97, 8.45, 17.1], [-1.35, 1.1, 17.36], [-2.71, 6.72, 17.67], [-4.17, 4.1, 17.68], [-1.2, 4.1, 17.68], [-5.68, 6.72, 17.7], [1.62, 9.31, 18.0], [-0.0, 0.25, 18.27], [-4.17, 5.83, 18.29], [1.76, 10.92, 18.87], [-1.21, 3.77, 19.48], [0.26, 10.99, 19.94], [-2.71, 2.81, 19.95], [5.56, 8.21, 20.05], [-4.32, 5.88, 20.12], [-1.35, 5.33, 20.44], [-0.0, 6.54, 20.73], [-0.0, 1.42, 21.16], [-2.97, 5.53, 21.32], [-2.97, 2.44, 21.74], [1.62, 9.43, 22.03], [-1.35, 1.78, 22.35], [-3.34, 4.1, 22.42], [-5.68, 6.92, 22.52], [-2.71, 6.89, 22.53], [-4.17, 7.86, 22.97], [-1.22, 6.8, 23.6], [-1.25, 1.73, 24.19], [-3.01, 4.36, 24.25], [-1.42, 5.27, 24.62], [-2.76, 2.6, 24.73], [1.76, 8.19, 24.72], [4.68, 8.21, 24.77], [0.1, 10.73, 25.15], [-4.31, 5.14, 25.26], [-0.14, 4.9, 25.95], [1.73, 9.91, 25.3], [-4.17, 6.81, 26.01], [-1.21, 7.74, 26.52], [-5.8, 6.59, 26.78], [-2.88, 7.24, 27.25], [-0.5, 4.06, 27.52], [1.55, 9.9, 27.15], [-1.3, 1.02, 27.67], [-0.23, 2.38, 27.11], [2.82, 8.95, 27.98], [-10.46, 7.85, 48.28], [-7.54, 5.85, 48.28], [-7.59, 8.87, 46.38], [-4.48, 13.06, 46.38], [-6.03, 4.81, 46.57], [-1.58, 10.93, 46.51], [-4.56, 6.89, 46.51], [-7.49, 5.82, 44.67], [-10.51, 7.9, 44.66], [-4.58, 9.94, 44.58], [-7.49, 11.98, 44.58], [-1.57, 10.99, 42.73], [-4.56, 6.84, 42.73], [-6.03, 10.96, 42.73], [-7.52, 8.9, 42.73], [-4.55, 13.02, 42.73], [-7.52, 11.99, 40.92], [-4.55, 9.94, 40.92], [-10.49, 7.89, 40.8], [-7.52, 5.83, 40.8], [-7.51, 8.93, 38.99], [-4.56, 12.99, 38.99], [-6.03, 4.81, 38.99], [-1.58, 10.95, 38.99], [-4.55, 6.87, 39.0], [-7.52, 5.83, 37.19], [-10.48, 7.89, 37.19], [-4.55, 9.94, 37.07], [-7.52, 11.98, 37.07], [-1.53, 11.02, 35.34], [-4.52, 6.77, 35.39], [-5.99, 10.99, 35.27], [-7.46, 8.87, 35.2], [-4.59, 13.08, 35.33], [-7.54, 11.94, 33.44], [-4.34, 10.01, 33.57], [-10.75, 8.31, 33.04], [-7.32, 5.77, 33.18], [-6.78, 9.08, 31.59], [-3.54, 12.8, 28.77], [-5.74, 4.74, 31.43], [-3.4, 9.17, 30.12], [-4.24, 6.48, 31.98], [-6.69, 6.35, 29.81], [-9.67, 8.52, 30.0], [-4.53, 3.75, 48.28], [-1.6, 1.75, 48.28], [-1.65, 4.76, 46.38], [1.46, 8.96, 46.38], [-0.1, 0.7, 46.57], [4.36, 6.82, 46.51], [1.38, 2.79, 46.51], [-1.56, 1.71, 44.67], [-4.58, 3.79, 44.66], [1.36, 5.83, 44.58], [-1.56, 7.88, 44.58], [4.36, 6.88, 42.73], [1.38, 2.73, 42.73], [-0.1, 6.86, 42.73], [-1.58, 4.8, 42.73], [1.38, 8.92, 42.73], [-1.58, 7.88, 40.92], [1.39, 5.84, 40.92], [-4.55, 3.79, 40.8], [-1.58, 1.72, 40.8], [-1.57, 4.83, 38.99], [1.38, 8.89, 38.99], [-0.1, 0.7, 38.99], [4.35, 6.85, 38.99], [1.38, 2.76, 39.0], [-1.58, 1.73, 37.19], [-4.55, 3.78, 37.19], [1.38, 5.84, 37.07], [-1.58, 7.88, 37.07], [4.3, 6.82, 35.34], [1.37, 2.84, 35.3], [-0.09, 6.88, 35.19], [-1.55, 4.79, 35.19], [1.4, 8.94, 35.38], [-1.51, 7.97, 33.41], [1.44, 5.92, 33.42], [-4.68, 3.49, 33.31], [-2.04, 1.31, 33.07], [-1.23, 5.93, 29.83], [2.65, 4.61, 28.82], [-0.51, 0.7, 31.43], [-7.06, 14.73, 31.5], [0.42, 3.05, 31.53], [2.43, 8.74, 30.11], [-4.05, 3.98, 29.82]], "largest_force_eV_per_A": 0.044}, "notes_on_the_results": {"warnings": ["Alone, the slab of Ge₃N₄ has states deep in its gap, as a face that isn't fully reconstructed does. Its bare levels, the dipole and the work may therefore be far from a real surface's, and so may the line-up where the crystals hardly bond.", "Cs₂TeCl₆'s bare levels, and so the dipole, are those of its partly filled plane, and may be far from a real surface's. So may the line-up, where the crystals hardly bond.", "The joined cell has rearranged, moving an atom of Cs in Cs₂TeCl₆ by 5.2 Å, and another search could end elsewhere.", "The crystals have begun to react or mix, and the values include that. These atoms have lost at least half of their shortest bonds to their own crystal, and are bonded to the other: 2 Cs of Cs₂TeCl₆ (from Cl to N) and 1 Cl of Cs₂TeCl₆ (from Te to Ge)."]}, "run_times": ["structure search with the learned potential PET-MAD and D3 (342 atoms): 1,690 s on 16 vCPUs (AMD EPYC).", "r²SCAN+rVV10 potentials and edges of a bulk crystal in our DFT code, 2 runs (9 to 28 atoms): 7 to 26 s each on 16 vCPUs (AMD EPYC).", "HSE06 band edges of a bulk crystal in our DFT code (28 atoms): 16 s on 60 vCPUs (AMD EPYC).", "HSE06 band edges of a bulk crystal in our DFT code (9 atoms): 10 s on 16 vCPUs (AMD EPYC).", "r²SCAN+rVV10 relaxation of a slab in our DFT code (342 atoms): 2,534 s on 60 vCPUs (AMD EPYC).", "r²SCAN+rVV10 single point of a slab in our DFT code (342 atoms): 222 s on 60 vCPUs (AMD EPYC).", "r²SCAN+rVV10 relaxation of a slab in our DFT code, 2 runs (90 to 252 atoms): 68 to 534 s each on 16 vCPUs (AMD EPYC).", "r²SCAN+rVV10 single point of a slab in our DFT code, 2 runs (90 to 252 atoms): 64 to 132 s each on 16 vCPUs (AMD EPYC, Intel Xeon)."]}